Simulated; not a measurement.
{"material": "P6₃/mmc La(0001) on P31c Si₃N₄(10-10)", "family": "metals on semiconductors and insulators", "design": {"substrate": "Si3N4 P31c", "film": "La", "fit": 1}, "method": "One abrupt interface between two stoichiometric slabs in vacuum, at 0 K, with the film strained to the substrate. Indices are on the axes of each space group's standard setting. Each crystal was relaxed beforehand in r²SCAN+rVV10 in VASP. The learned potential PET-MAD ranked its faces and endings, and with D3 chose the arrangement, and but for magnetic metals and some other magnets set the film's thinning and inner displacements and each slab's far face, which DFT holds as they are. r²SCAN+rVV10 in our DFT code (PAW, 480 eV, dipole correction) relaxed up to 6 Å on each side of the interface, and the same atoms of each slab alone, for up to three pairs of endings. The values are those of the pair with the highest work of separation less the cost of its two cuts, which is the potential's less what the bare slabs gain in DFT. Band edges are those of the unstrained bulk crystals in HSE06, plus any spin–orbit shift from r²SCAN in VASP, lined up by the atoms' potentials in each slab's middle, and followed to the interface along any field there.", "check_against_measurements": {"summary": "The barriers were compared with published measurements on 249 pairs, whatever face was measured and with a pair's two barriers related by its measured gap, and were 0.45 eV off for electrons and 0.53 for holes (root mean square), with the largest misses on wide gaps. Their differences between two substrates under one metal beat predicting none, though for electrons only narrowly without the gaps of over 5 eV, but those between two metals on one substrate didn't: they were 0.44 eV off against 0.38, though 70% of those measured at 0.2 eV or more had the right sign. The works were compared with those of 62 pairs, mostly from liquid drops on ceramics or glass and then raised by 28% (the median by which the solid metals' calculated surface energies exceed their liquids' measured surface tensions), and were 0.76 J/m² too high on average, most of all on nitrides, SiC and diamond, and their differences were worse than predicting none (1.04 against 0.54 J/m²). The dipole is unchecked. Where two metals' barriers were calculated to differ by 0.65 eV or more, the measured difference was typically a third of that, so a ranking of metals is the calculation's, and may not hold in real contacts. The 25 electron barriers that were calculated at 0.6 eV or less, with 1.5 eV or more for holes, were 0.5 eV too low on average. About a fifth of the library was added after this comparison: most of its magnets, ordered alloys and semimetals, every crystal of over 24 atoms, and those with Pr, Nd or a noble gas. Eleven electron barriers with those metals, seven of them Cr's, were then 0.77 eV off, or 0.43 without Cr on BN, which was 2.2 eV too low. Three more were stopped unfinished.", "properties": {"electron barrier": {"bar": "missed, with an error in a change of substrate of 0.63 eV, against a bar of 0.40 and 1.31 for predicting no change", "least_change_taken_as_resolved": "0.65 eV"}, "hole barrier": {"bar": "missed, with an error in a change of substrate of 0.80 eV, against a bar of 0.40 and 1.71 for predicting no change", "least_change_taken_as_resolved": "0.8 eV"}}, "failed": {"a barrier's change between two metals on one substrate": "an error of 0.44 eV, against a bar of 0.40 and 0.38 for predicting no change", "work of separation": "an error in a change of 1.04 J/m², against a bar of 0.45 and 0.54 for predicting no change"}}, "known_limit": "Against measurements of liquid metals on crystals with a gap, this method's works of separation did worse than predicting no change. They are those of ideal, clean faces, and can be many times the measured ones, above all on diamond, SiC and nitrides.", "warnings": ["Only those faces of Si₃N₄ that have small cells were tried, so it may have one of lower energy.", "Nothing tests how far the two crystals would react in time, or whether this interface could be grown. Other faces, endings or oxygen contents can give very different values."], "caution": "Some of these results are doubtful; see the notes after them.", "substrate": {"formula": "Si3N4", "space_group": "P31c", "lattice_lengths_A": [7.744, 7.744, 5.614], "face": "(10-10)", "cells_in_the_ending": 1, "outer_planes_before_relaxing": "Si, SiN at 0.7 Å, N₄ at 1.2 Å, Si at 1.7 Å (the cut goes through a plane of Si₂, and leaves it partly filled, with Si)", "on_the_relaxed_bare_face": "each element's outermost atom lies at a depth of 0.0 Å for Si and 0.1 Å for N", "hse06_gap_eV": 6.14, "r2scan_rvv10_gap_without_spin_orbit_coupling_eV": 5.31, "spin_orbit_coupling_included": false, "bare_ionisation_energy_eV": 6.66, "bare_electron_affinity_eV": 0.52}, "film": {"formula": "La", "space_group": "P6_3/mmc", "lattice_lengths_A": [3.75, 3.75, 11.956], "face": "(0001)", "cells_in_the_ending": 1, "outer_planes_before_relaxing": "La, La at 3.0 Å", "note": "The lattice lengths are the unstrained crystal's, and the bare levels the strained film's.", "bare_work_function_eV": 3.39}, "fit": "11 cells of La(0001) on 3 of Si₃N₄(10-10), with [14-50] along [1-213], in 130.4 Å² and 296 atoms; the film is strained by +1.4% and −4.0% in the plane and +1.7% along its normal", "values": {"electron_barrier_eV": 3.3, "hole_barrier_eV": 2.84, "work_of_separation_J_per_m2": 3.27, "shortest_distance_across_A": 2.25, "interface_dipole_eV": -0.43}, "standard_errors": {}, "definitions": {"electron_barrier_eV": "The substrate's conduction edge less the Fermi level.", "hole_barrier_eV": "The Fermi level less the substrate's valence edge.", "work_of_separation_J_per_m2": "The energy to part the interface into two relaxed slabs, with the film still strained.", "shortest_distance_across_A": "The shortest distance between an atom of the substrate and one of the film.", "interface_dipole_eV": "How far joining raises the film's levels against the substrate's, from where a common vacuum level puts them."}, "search": ["the learned potential PET-MAD, with D3's dispersion, relaxed 32 placings of 2 pairs of endings, and has a work of separation of 3.23 J/m² for this one", "Si₃N₄ ends, before relaxing and in one cell of its face, in Si, SiN at 0.7 Å, N₄ at 1.2 Å, Si at 1.7 Å (the cut goes through a plane of Si₂, and leaves it partly filled, with Si)", "La ends, before relaxing and in one cell of its face, in La, La at 3.0 Å"], "other_endings": ["in the same DFT with Si₃N₄ ending in N₂, Si₂N at 0.5 Å, Si at 1.1 Å, Si at 1.7 Å (the cut goes through a plane of N₄, and leaves it partly filled, with N₂), which ranks 0.22 J/m² behind: electron barrier 3.61 eV, hole barrier 2.53 eV, dipole −2.51 eV and work of separation 3.28 J/m², with a bare ionisation energy of 8.44 eV for Si₃N₄ and La–N nearest across (its joined cell's furthest atom, of La, moved 1.18 Å; less sure, for a rearranged bare slab)"], "bonding": "shortest distance across 2.25 Å (La–N, the film's atom first); contacts within 1.17 times their covalent radii and 0.7 Å of both atoms' shortest: La–N 17.6 per nm² at 2.25–3.21 Å, La–Si 11.5 per nm² at 2.92–3.36 Å", "structure": {"cell_A": [[5.614, 7.744, 0.0], [-11.227, 7.744, 0.0], [0.0, 0.0, 43.2]], "symbols": "Si Si N N N N N Si Si Si Si N N N N N N Si Si Si Si N N N N N Si Si Si Si N N N N N Si Si Si Si N N N N N N Si Si Si Si N N N N N Si Si Si Si N N N N N Si Si Si Si N N N N N N Si Si Si Si N N N N N Si Si Si Si N N N N N Si Si Si Si N N N N N N Si Si Si Si N N N N N Si Si Si Si N N N N N Si Si Si Si N N N N N N Si Si Si Si N N N N N Si Si Si Si N N N N N Si Si Si Si N N N N N N Si Si Si Si N N N N N Si Si Si Si N N N N N Si Si Si Si N N N N N N Si Si Si Si N N N N N Si Si Si Si N N N N N Si Si Si Si N N N N N N Si Si Si Si N N N N N Si Si Si Si N N N N N Si Si Si Si N N N N N N Si Si Si Si N N N N N Si Si La La La La La La La La La La La La La La La La La La La La La La La La La La La La La La La La La La La La La La La La La La La La", "substrate_atoms": 252, "positions_from_the_learned_potential_A": [[-0.04, 8.5, 6.7], [-2.97, 10.08, 7.33], [-4.02, 8.8, 6.84], [-1.34, 9.38, 7.17], [-3.43, 11.58, 6.98], [-5.53, 14.63, 7.19], [-8.28, 6.31, 7.55], [-9.55, 7.31, 7.8], [-6.77, 6.42, 8.31], [-1.21, 9.33, 8.99], [-2.96, 12.46, 8.29], [-6.88, 4.86, 8.99], [-2.72, 10.05, 9.14], [-9.64, 7.73, 9.47], [-6.77, 7.7, 9.49], [-5.45, 10.17, 9.48], [-4.15, 12.72, 9.61], [-5.64, 4.11, 9.92], [-4.01, 9.36, 10.01], [-4.0, 14.16, 10.56], [-6.79, 7.4, 11.16], [-5.39, 14.25, 11.58], [-8.21, 6.5, 11.56], [-0.32, 11.62, 11.65], [-4.08, 9.43, 11.73], [-1.28, 8.9, 12.03], [-0.0, 10.05, 12.3], [-5.61, 5.22, 12.69], [-2.81, 9.09, 12.85], [-8.42, 6.17, 13.24], [-4.08, 12.77, 13.51], [-6.89, 5.56, 13.81], [-8.74, 7.74, 13.89], [-5.4, 10.41, 13.99], [-2.59, 10.37, 14.01], [-3.97, 11.3, 14.42], [-1.17, 10.3, 15.0], [-6.78, 5.5, 15.54], [-2.81, 7.97, 15.57], [-1.28, 8.77, 15.82], [-8.2, 6.32, 16.1], [-3.97, 11.62, 16.12], [-1.16, 11.62, 16.12], [-5.4, 14.07, 16.14], [-4.08, 8.77, 16.43], [-0.0, 7.97, 16.67], [-3.97, 13.24, 16.7], [-3.97, 10.3, 17.24], [-1.17, 11.3, 17.82], [-5.4, 10.37, 18.23], [-2.59, 10.41, 18.26], [-0.32, 7.74, 18.36], [-4.08, 13.3, 18.43], [-6.89, 5.03, 18.74], [-5.61, 6.17, 19.01], [-0.0, 9.09, 19.39], [-2.81, 12.97, 19.56], [-2.81, 10.05, 19.94], [-4.08, 8.9, 20.21], [-1.28, 9.44, 20.5], [-3.13, 11.63, 20.61], [-5.39, 14.26, 20.7], [-8.19, 6.5, 20.71], [-9.58, 7.42, 21.1], [-6.76, 6.45, 21.7], [-1.14, 9.42, 22.21], [-2.78, 11.87, 22.3], [-6.88, 4.95, 22.57], [-2.56, 10.22, 22.79], [-3.96, 7.75, 22.8], [-1.15, 7.79, 22.78], [-5.36, 10.25, 22.75], [-4.03, 12.66, 23.27], [-5.6, 4.12, 23.43], [-3.97, 9.39, 23.29], [-4.02, 14.26, 24.01], [-6.72, 7.48, 24.47], [-5.4, 14.37, 25.03], [-8.26, 6.79, 25.09], [-0.43, 11.6, 25.06], [-4.06, 9.41, 25.01], [-1.19, 8.87, 25.47], [-0.02, 10.13, 25.77], [-2.87, 8.53, 25.92], [-5.66, 8.5, 6.7], [-8.59, 10.08, 7.33], [-9.63, 8.8, 6.84], [-6.95, 9.38, 7.17], [2.19, 3.83, 6.98], [0.08, 6.88, 7.19], [2.95, 6.31, 7.55], [1.68, 7.31, 7.8], [4.45, 6.42, 8.31], [-6.82, 9.33, 8.99], [2.66, 4.72, 8.29], [-6.88, 12.6, 8.99], [-8.33, 10.05, 9.14], [1.59, 7.73, 9.47], [4.46, 7.7, 9.49], [0.17, 2.43, 9.48], [1.47, 4.97, 9.61], [-5.64, 11.85, 9.92], [-9.63, 9.36, 10.01], [1.62, 6.41, 10.56], [4.44, 7.4, 11.16], [0.22, 6.51, 11.58], [3.02, 6.5, 11.56], [-5.93, 11.62, 11.65], [-9.7, 9.43, 11.73], [-6.89, 8.9, 12.03], [-5.61, 10.05, 12.3], [-5.61, 12.97, 12.69], [-8.42, 9.09, 12.85], [2.81, 6.17, 13.24], [1.53, 5.03, 13.51], [-6.89, 13.3, 13.81], [2.49, 7.74, 13.89], [0.22, 2.66, 13.99], [-8.2, 10.37, 14.01], [1.64, 3.56, 14.42], [-6.78, 10.3, 15.0], [-6.78, 13.24, 15.54], [-8.42, 7.97, 15.57], [-6.89, 8.77, 15.82], [3.02, 6.32, 16.1], [1.64, 3.87, 16.12], [-6.78, 11.62, 16.12], [0.22, 6.32, 16.14], [-9.7, 8.77, 16.43], [-5.61, 7.97, 16.67], [1.64, 5.5, 16.7], [1.64, 2.56, 17.24], [-6.78, 11.3, 17.82], [0.22, 2.63, 18.23], [-8.2, 10.41, 18.26], [-5.93, 7.74, 18.36], [1.53, 5.56, 18.43], [-6.89, 12.77, 18.74], [-5.61, 13.92, 19.01], [-5.61, 9.09, 19.39], [2.81, 5.22, 19.56], [-8.42, 10.05, 19.94], [-9.7, 8.9, 20.21], [-6.9, 9.45, 20.51], [2.48, 3.87, 20.6], [0.24, 6.51, 20.7], [3.03, 6.48, 20.73], [1.65, 7.43, 21.12], [4.46, 6.44, 21.71], [-6.75, 9.42, 22.23], [2.84, 4.12, 22.25], [-6.87, 12.67, 22.57], [-8.17, 10.25, 22.87], [-9.58, 7.75, 22.79], [-6.77, 7.8, 22.79], [0.25, 2.47, 22.76], [1.6, 4.88, 23.23], [-5.58, 11.85, 23.41], [-9.59, 9.36, 23.32], [1.63, 6.47, 24.0], [4.38, 7.38, 24.52], [0.18, 6.51, 24.93], [2.96, 6.52, 25.1], [-5.99, 11.52, 25.07], [-9.61, 9.37, 25.08], [-6.9, 8.9, 25.5], [-5.54, 9.98, 25.77], [-8.52, 8.35, 26.06], [-0.04, 0.75, 6.7], [-2.97, 2.34, 7.33], [1.6, 8.8, 6.84], [-1.34, 1.63, 7.17], [-3.43, 3.83, 6.98], [-5.53, 6.88, 7.19], [-2.66, 6.31, 7.55], [-3.93, 7.31, 7.8], [-1.16, 6.42, 8.31], [-1.21, 1.58, 8.99], [-2.96, 4.72, 8.29], [-1.27, 4.86, 8.99], [-2.72, 2.3, 9.14], [-4.03, 7.73, 9.47], [-1.15, 7.7, 9.49], [0.17, 10.17, 9.48], [-4.15, 4.97, 9.61], [-0.03, 4.11, 9.92], [1.6, 9.36, 10.01], [-4.0, 6.41, 10.56], [-1.17, 7.4, 11.16], [-5.39, 6.51, 11.58], [-2.6, 6.5, 11.56], [-0.32, 3.87, 11.65], [1.53, 9.43, 11.73], [-1.28, 1.16, 12.03], [-0.0, 2.3, 12.3], [-0.0, 5.22, 12.69], [2.81, 9.09, 12.85], [-2.81, 6.17, 13.24], [-4.08, 5.03, 13.51], [-1.28, 5.56, 13.81], [-3.12, 7.74, 13.89], [0.22, 10.41, 13.99], [-2.59, 2.63, 14.01], [-3.97, 3.56, 14.42], [-1.17, 2.56, 15.0], [-1.17, 5.5, 15.54], [2.81, 7.97, 15.57], [-1.28, 1.03, 15.82], [-2.59, 6.32, 16.1], [-3.97, 3.87, 16.12], [-1.16, 3.87, 16.12], [-5.4, 6.32, 16.14], [1.53, 8.77, 16.43], [-0.0, 0.22, 16.67], [-3.97, 5.5, 16.7], [1.64, 10.3, 17.24], [-1.17, 3.56, 17.82], [0.22, 10.37, 18.23], [-2.59, 2.66, 18.26], [5.3, 7.74, 18.36], [-4.08, 5.56, 18.43], [-1.28, 5.03, 18.74], [-0.0, 6.17, 19.01], [-0.0, 1.35, 19.39], [-2.81, 5.22, 19.56], [-2.81, 2.3, 19.94], [1.53, 8.9, 20.21], [-1.28, 1.68, 20.52], [-3.11, 3.88, 20.63], [-5.38, 6.53, 20.69], [-2.57, 6.48, 20.73], [-3.96, 7.42, 21.12], [-1.15, 6.43, 21.71], [-1.17, 1.62, 22.25], [-2.79, 4.11, 22.32], [-1.25, 4.93, 22.63], [-2.57, 2.46, 22.84], [1.64, 7.74, 22.82], [4.43, 7.74, 22.83], [0.25, 10.25, 22.77], [-4.03, 4.91, 23.25], [0.05, 4.06, 23.42], [1.62, 9.38, 23.34], [-4.0, 6.49, 24.02], [-1.11, 7.47, 24.44], [-5.4, 6.59, 24.98], [-2.63, 6.85, 25.08], [-0.04, 3.73, 25.13], [1.48, 9.42, 25.09], [-1.29, 1.18, 25.36], [0.1, 2.15, 25.83], [-2.69, 2.07, 26.05], [-3.02, 11.59, 36.5], [-5.1, 12.28, 33.7], [-8.87, 6.14, 30.26], [-4.62, 12.71, 26.7], [-0.47, 8.78, 36.5], [-2.55, 9.47, 33.7], [-0.59, 11.37, 30.72], [-2.05, 9.98, 28.44], [2.09, 5.96, 36.5], [0.0, 6.65, 33.7], [1.82, 8.14, 30.74], [1.05, 7.56, 26.96], [-7.61, 7.37, 36.5], [-9.69, 8.06, 33.7], [-7.86, 9.7, 31.21], [-9.97, 8.93, 28.67], [-5.06, 4.55, 36.5], [-7.14, 5.24, 33.7], [-5.23, 6.82, 30.8], [-6.48, 5.36, 26.72], [-2.51, 1.74, 36.5], [1.03, 10.17, 33.7], [-2.3, 4.43, 30.75], [-3.9, 2.97, 28.62], [-5.57, 14.41, 36.5], [3.58, 7.36, 33.7], [-0.59, 1.4, 30.93], [4.39, 7.48, 27.59], [-6.59, 10.89, 36.5], [2.56, 3.84, 33.7], [-6.88, 13.24, 29.93], [2.87, 3.98, 25.64], [-4.04, 8.07, 36.5], [-6.12, 8.76, 33.7], [-4.24, 10.48, 30.61], [-6.71, 9.42, 28.42], [-1.49, 5.26, 36.5], [-3.57, 5.95, 33.7], [-1.38, 7.53, 30.5], [-3.83, 7.01, 28.26], [1.07, 2.44, 36.5], [-1.02, 3.13, 33.7], [1.22, 4.68, 29.94], [-1.4, 4.95, 26.46]], "relaxed_positions_A": [[-0.04, 8.5, 6.7], [-2.97, 10.08, 7.33], [-4.02, 8.8, 6.84], [-1.34, 9.38, 7.17], [-3.43, 11.58, 6.98], [-5.53, 14.63, 7.19], [-8.28, 6.31, 7.55], [-9.55, 7.31, 7.8], [-6.77, 6.42, 8.31], [-1.21, 9.33, 8.99], [-2.96, 12.46, 8.29], [-6.88, 4.86, 8.99], [-2.72, 10.05, 9.14], [-9.64, 7.73, 9.47], [-6.77, 7.7, 9.49], [-5.45, 10.17, 9.48], [-4.15, 12.72, 9.61], [-5.64, 4.11, 9.92], [-4.01, 9.36, 10.01], [-4.0, 14.16, 10.56], [-6.79, 7.4, 11.16], [-5.39, 14.25, 11.58], [-8.21, 6.5, 11.56], [-0.32, 11.62, 11.65], [-4.08, 9.43, 11.73], [-1.28, 8.9, 12.03], [-0.0, 10.05, 12.3], [-5.61, 5.22, 12.69], [-2.81, 9.09, 12.85], [-8.42, 6.17, 13.24], [-4.08, 12.77, 13.51], [-6.89, 5.56, 13.81], [-8.74, 7.74, 13.89], [-5.4, 10.41, 13.99], [-2.59, 10.37, 14.01], [-3.97, 11.3, 14.42], [-1.17, 10.3, 15.0], [-6.78, 5.5, 15.54], [-2.81, 7.97, 15.57], [-1.28, 8.77, 15.82], [-8.2, 6.32, 16.1], [-3.97, 11.62, 16.12], [-1.16, 11.62, 16.12], [-5.4, 14.07, 16.14], [-4.08, 8.77, 16.43], [-0.0, 7.97, 16.67], [-3.97, 13.24, 16.7], [-3.97, 10.3, 17.24], [-1.17, 11.3, 17.82], [-5.4, 10.37, 18.23], [-2.59, 10.41, 18.26], [-0.32, 7.74, 18.36], [-4.08, 13.3, 18.43], [-6.89, 5.03, 18.74], [-5.61, 6.17, 19.01], [-0.0, 9.09, 19.39], [-2.81, 12.97, 19.56], [-2.81, 10.05, 19.94], [-4.08, 8.9, 20.21], [-1.28, 9.43, 20.5], [-3.13, 11.63, 20.61], [-5.41, 14.25, 20.7], [-8.21, 6.52, 20.7], [-9.6, 7.42, 21.12], [-6.79, 6.45, 21.7], [-1.15, 9.42, 22.22], [-2.77, 11.89, 22.29], [-6.86, 4.95, 22.55], [-2.58, 10.23, 22.78], [-3.99, 7.73, 22.78], [-1.14, 7.78, 22.77], [-5.34, 10.26, 22.74], [-4.02, 12.68, 23.24], [-5.61, 4.11, 23.43], [-3.96, 9.37, 23.31], [-4.02, 14.27, 24.04], [-6.73, 7.51, 24.51], [-5.41, 14.35, 25.03], [-8.27, 6.84, 25.12], [-0.43, 11.58, 25.05], [-4.03, 9.32, 25.03], [-1.22, 8.82, 25.53], [-0.04, 10.12, 25.81], [-2.92, 8.35, 25.99], [-5.66, 8.5, 6.7], [-8.59, 10.08, 7.33], [-9.63, 8.8, 6.84], [-6.95, 9.38, 7.17], [2.19, 3.83, 6.98], [0.08, 6.88, 7.19], [2.95, 6.31, 7.55], [1.68, 7.31, 7.8], [4.45, 6.42, 8.31], [-6.82, 9.33, 8.99], [2.66, 4.72, 8.29], [-6.88, 12.6, 8.99], [-8.33, 10.05, 9.14], [1.59, 7.73, 9.47], [4.46, 7.7, 9.49], [0.17, 2.43, 9.48], [1.47, 4.97, 9.61], [-5.64, 11.85, 9.92], [-9.63, 9.36, 10.01], [1.62, 6.41, 10.56], [4.44, 7.4, 11.16], [0.22, 6.51, 11.58], [3.02, 6.5, 11.56], [-5.93, 11.62, 11.65], [-9.7, 9.43, 11.73], [-6.89, 8.9, 12.03], [-5.61, 10.05, 12.3], [-5.61, 12.97, 12.69], [-8.42, 9.09, 12.85], [2.81, 6.17, 13.24], [1.53, 5.03, 13.51], [-6.89, 13.3, 13.81], [2.49, 7.74, 13.89], [0.22, 2.66, 13.99], [-8.2, 10.37, 14.01], [1.64, 3.56, 14.42], [-6.78, 10.3, 15.0], [-6.78, 13.24, 15.54], [-8.42, 7.97, 15.57], [-6.89, 8.77, 15.82], [3.02, 6.32, 16.1], [1.64, 3.87, 16.12], [-6.78, 11.62, 16.12], [0.22, 6.32, 16.14], [-9.7, 8.77, 16.43], [-5.61, 7.97, 16.67], [1.64, 5.5, 16.7], [1.64, 2.56, 17.24], [-6.78, 11.3, 17.82], [0.22, 2.63, 18.23], [-8.2, 10.41, 18.26], [-5.93, 7.74, 18.36], [1.53, 5.56, 18.43], [-6.89, 12.77, 18.74], [-5.61, 13.92, 19.01], [-5.61, 9.09, 19.39], [2.81, 5.22, 19.56], [-8.42, 10.05, 19.94], [-9.7, 8.9, 20.21], [-6.89, 9.45, 20.51], [2.48, 3.87, 20.58], [0.25, 6.52, 20.69], [3.03, 6.48, 20.74], [1.66, 7.43, 21.13], [4.45, 6.43, 21.73], [-6.74, 9.41, 22.24], [2.82, 4.13, 22.24], [-6.87, 12.64, 22.58], [-8.15, 10.26, 22.86], [-9.58, 7.75, 22.8], [-6.76, 7.79, 22.8], [0.25, 2.49, 22.75], [1.59, 4.88, 23.22], [-5.55, 11.85, 23.43], [-9.59, 9.37, 23.32], [1.61, 6.48, 24.02], [4.37, 7.37, 24.52], [0.18, 6.51, 24.96], [2.96, 6.51, 25.09], [-5.9, 11.54, 25.09], [-9.63, 9.39, 25.05], [-6.84, 8.93, 25.53], [-5.44, 9.99, 25.8], [-8.51, 8.46, 26.13], [-0.04, 0.75, 6.7], [-2.97, 2.34, 7.33], [1.6, 8.8, 6.84], [-1.34, 1.63, 7.17], [-3.43, 3.83, 6.98], [-5.53, 6.88, 7.19], [-2.66, 6.31, 7.55], [-3.93, 7.31, 7.8], [-1.16, 6.42, 8.31], [-1.21, 1.58, 8.99], [-2.96, 4.72, 8.29], [-1.27, 4.86, 8.99], [-2.72, 2.3, 9.14], [-4.03, 7.73, 9.47], [-1.15, 7.7, 9.49], [0.17, 10.17, 9.48], [-4.15, 4.97, 9.61], [-0.03, 4.11, 9.92], [1.6, 9.36, 10.01], [-4.0, 6.41, 10.56], [-1.17, 7.4, 11.16], [-5.39, 6.51, 11.58], [-2.6, 6.5, 11.56], [-0.32, 3.87, 11.65], [1.53, 9.43, 11.73], [-1.28, 1.16, 12.03], [-0.0, 2.3, 12.3], [-0.0, 5.22, 12.69], [2.81, 9.09, 12.85], [-2.81, 6.17, 13.24], [-4.08, 5.03, 13.51], [-1.28, 5.56, 13.81], [-3.12, 7.74, 13.89], [0.22, 10.41, 13.99], [-2.59, 2.63, 14.01], [-3.97, 3.56, 14.42], [-1.17, 2.56, 15.0], [-1.17, 5.5, 15.54], [2.81, 7.97, 15.57], [-1.28, 1.03, 15.82], [-2.59, 6.32, 16.1], [-3.97, 3.87, 16.12], [-1.16, 3.87, 16.12], [-5.4, 6.32, 16.14], [1.53, 8.77, 16.43], [-0.0, 0.22, 16.67], [-3.97, 5.5, 16.7], [1.64, 10.3, 17.24], [-1.17, 3.56, 17.82], [0.22, 10.37, 18.23], [-2.59, 2.66, 18.26], [5.3, 7.74, 18.36], [-4.08, 5.56, 18.43], [-1.28, 5.03, 18.74], [-0.0, 6.17, 19.01], [-0.0, 1.35, 19.39], [-2.81, 5.22, 19.56], [-2.81, 2.3, 19.94], [1.53, 8.9, 20.21], [-1.29, 1.67, 20.51], [-3.1, 3.88, 20.61], [-5.4, 6.53, 20.7], [-2.57, 6.5, 20.71], [-3.97, 7.41, 21.11], [-1.15, 6.43, 21.7], [-1.16, 1.64, 22.25], [-2.79, 4.11, 22.31], [-1.26, 4.93, 22.6], [-2.58, 2.46, 22.82], [1.67, 7.74, 22.82], [4.41, 7.75, 22.82], [0.25, 10.25, 22.75], [-4.05, 4.9, 23.21], [0.02, 4.07, 23.44], [1.61, 9.38, 23.35], [-4.02, 6.46, 23.99], [-1.11, 7.45, 24.45], [-5.42, 6.57, 24.93], [-2.64, 6.8, 25.03], [-0.15, 3.74, 25.1], [1.45, 9.38, 25.09], [-1.32, 1.15, 25.39], [0.08, 2.17, 25.84], [-2.74, 2.0, 26.1], [-2.83, 11.71, 36.83], [-4.91, 12.4, 34.04], [-8.9, 6.27, 30.48], [-4.58, 12.77, 26.77], [-0.28, 8.89, 36.83], [-2.36, 9.58, 34.04], [-0.61, 11.44, 30.98], [-2.22, 10.07, 28.31], [2.28, 6.07, 36.83], [0.19, 6.77, 34.04], [1.99, 8.14, 31.14], [0.83, 7.59, 27.07], [-7.42, 7.48, 36.83], [-9.5, 8.17, 34.04], [-7.96, 9.77, 31.15], [-9.93, 9.66, 28.65], [-4.87, 4.67, 36.83], [-6.95, 5.36, 34.04], [-5.42, 6.85, 31.13], [-6.34, 5.34, 26.75], [-2.32, 1.85, 36.83], [1.21, 10.29, 34.04], [-2.39, 4.23, 31.03], [-3.95, 2.89, 28.65], [-5.38, 14.52, 36.83], [3.77, 7.47, 34.04], [-0.43, 1.44, 31.16], [4.41, 7.55, 27.57], [-6.4, 11.0, 36.83], [2.75, 3.95, 34.04], [-6.76, 13.06, 30.56], [2.96, 3.97, 25.47], [-3.85, 8.19, 36.83], [-5.93, 8.88, 34.04], [-4.29, 10.47, 31.06], [-6.42, 9.41, 28.49], [-1.3, 5.37, 36.83], [-3.38, 6.06, 34.04], [-1.41, 7.79, 30.9], [-3.51, 6.88, 28.69], [1.25, 2.55, 36.83], [-0.83, 3.25, 34.04], [0.85, 5.02, 30.54], [-1.43, 4.9, 26.56]], "largest_force_eV_per_A": 0.561}, "notes_on_the_results": {"warnings": ["Alone, the slab of Si₃N₄ has states deep in its gap, as a face that isn't fully reconstructed does. Its bare levels, the dipole and the work may therefore be far from a real surface's, and so may the line-up where the crystals hardly bond.", "The joined cell has rearranged, moving an atom of La in La by 2.4 Å, and another search could end elsewhere.", "In the joined cell, through much of the slab of La, some distances between neighbours have changed by about 0.5 Å beyond any strain, so it may no longer have the structure that is named.", "Relaxation hadn't settled in the joined cell (0.56 eV/Å)."]}, "run_times": ["structure search with the learned potential PET-MAD and D3 (296 atoms): 1,792 s on 16 vCPUs (AMD EPYC).", "r²SCAN+rVV10 potentials and edges of a bulk crystal in our DFT code (28 atoms): 8 s on 16 vCPUs (AMD EPYC).", "HSE06 band edges of a bulk crystal in our DFT code (28 atoms): 12 s on 16 vCPUs (AMD EPYC).", "r²SCAN+rVV10 relaxation of a slab in our DFT code (296 atoms): 5,067 s on 16 vCPUs (AMD EPYC).", "r²SCAN+rVV10 relaxation of a slab in our DFT code, 3 runs (44 to 296 atoms): 735 to 19,253 s each on 16 vCPUs (AMD EPYC).", "r²SCAN+rVV10 single point of a slab in our DFT code (296 atoms): 2,109 s on 60 vCPUs (Intel Xeon).", "r²SCAN+rVV10 relaxation of a slab in our DFT code, 4 runs (252 to 296 atoms): 202 to 2,340 s each on 16 vCPUs (AMD EPYC).", "r²SCAN+rVV10 single point of a slab in our DFT code, 2 runs (252 atoms): 276 to 553 s each on 16 vCPUs (AMD EPYC).", "r²SCAN+rVV10 single point of a slab in our DFT code (44 atoms): 224 s on 16 vCPUs (AMD EPYC).", "r²SCAN+rVV10 single point of a slab in our DFT code (296 atoms): 492 s on 60 vCPUs (Intel Xeon)."]}